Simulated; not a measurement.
{"property": "nucleation of a metal on a surface: a small cluster", "metal": "Ru", "atoms": 3, "substrate": "Si(100)-(2×1), with one NH₂ and one H on each dimer, and every NH₂ on the same side of the row", "series": ["Ru clusters on Si(100)-(2×1), with one NH₂ and one H on each dimer, and every NH₂ on the same side of the row, by the number of atoms", "Clusters of 3 atoms on Si(100)-(2×1), with one NH₂ and one H on each dimer, and every NH₂ on the same side of the row, by the metal", "Clusters of 3 Ru atoms, by the substrate"], "slab": "The slab was cut from the bulk crystal, with 7 atomic layers and an H-capped back. The lowest 2 layers and their H are held. The top's arrangement is the lowest in DFT of several that annealing with the learned potential PET-MAD-S proposed. Its cell has 88 atoms.", "method": "Plane-wave PAW DFT, with a dipole correction, a 2×2 k-mesh shifted off Γ and 0.03 eV of Gaussian smearing, from which the energies are extrapolated to none. r²SCAN+rVV10 (cutoff 510 eV) chose the structures. PBEsol (510 eV) and rev-vdW-DF2 (510 eV) relaxed those again wherever they give a value, with no wider search. All are on r²SCAN+rVV10's lattice. In the DFT code each final energy had a search for lower electronic states with collinear spins, which doesn't try every magnetic order. There is no spin–orbit, zero-point or thermal term, and no vibrations were calculated. The free atom is in each method's lowest state, which needn't be the real atom's.", "search": "The learned potentials PET-MAD-S v1.6.0 and PET-OMat-S v1.0.0 (with D3) and a third one relaxed 530 random, grown and altered starts, and any that split or came within 4.3 Å of its periodic image was dropped. r²SCAN+rVV10 at 450 eV on a 1×1 k-mesh shifted off Γ began to relax 9 of their low structures, and went on with 3, of which 2 had the full settings. A potential also chose some of the relaxations' steps, but every structure here ends on DFT's own forces (at most 0.06 eV/Å, or 0.08 in the other relaxed methods).", "definitions": "On the learned potentials most of this metal's clusters break bonds of this surface, so flat and heaped ones aren't compared. The energies are of the lowest structure that was met by relaxing clusters onto the surface, and include any reaction, so the binding against free atoms is only a lower bound. A positive binding is a gain.", "known_errors": "This method missed our own marks against measurements. In r²SCAN+rVV10, dimers' binding on metals had a median error of 47% (0.09 eV; always guessing the measured median gives 34%), too strong in 6 of 14, with the right sign in 10 of 11 changes over 0.1 eV. Lone atoms' binding, nearly all on metals, had a median error of 26% (0.53 eV; always guessing the measured median gives 15%), too strong in 21 of 26, with the right sign in 48 of 62 changes over 0.1 eV. Whether the flat cluster of six is the lower gave the observed wetting in 50 of 59 pairs, and wrongly said 'wets' in 9 and 'does not wet' in 0, while guessing that metals alone are wetted gets 50. No nitride, silica or passivated face was among these. A search of twice the effort from another seed, on 5 random pairs of this sort, ended over 0.1 eV lower for 3 of 10 structures and as much higher for 1 (by at most 0.6 eV, or 4% of that one's binding against free atoms).", "doubts": ["Some of these results are doubtful; see the notes after them."], "energies_eV": {"energy per atom over the bulk metal": {"r²SCAN+rVV10": 1.17, "PBEsol": 0.92, "rev-vdW-DF2": 1.2}, "binding per atom, against free atoms": {"r²SCAN+rVV10": 5.5, "PBEsol": 6.85, "rev-vdW-DF2": 5.96}}, "structures_in_r²SCAN+rVV10": {"surface_cell_ang": [[10.87, 0.0], [0.0, 10.87]], "lowest": {"shape": "planar", "distances_between_neighbours_ang": [2.76, 2.92], "each_atom's_nearest_in_the_slab_ang": ["N 2.24, Si 2.32, Si 2.34, Si 2.40, Si 2.46", "Si 2.27, Si 2.30, Si 2.35, Si 2.39, Si 2.46, Si 2.47", "Si 2.29, Si 2.32, Si 2.38, Si 2.48, Si 2.49, Si 2.55"], "heights_over_the_clean_slab's_highest_atom_but_H_ang": [-2.07, -3.19, -1.93], "slab_bonds_parted": {"Si–Si": 3}, "largest_move_of_a_slab_atom_but_H_ang": 1.25, "bader_charge_e": -2.87, "atoms'_Hirshfeld_moments_muB": [0.0, 0.0, 0.0], "moment_of_the_cell_muB": 0.0, "highest_filled_and_lowest_empty_level_on_the_mesh_from_the_vacuum_eV": [-3.96, -3.57], "binding_within_the_cluster_lifted_off_and_frozen_eV": 3.39, "binding_of_that_frozen_cluster_to_the_slab_eV": 13.11, "distance_to_its_periodic_image_ang": 7.4, "atoms_from_its_middle_ang": ["Ru 0.05 1.33 0.33", "Ru -1.84 -0.33 -0.79", "Ru 1.79 -1.00 0.47"], "nearest_slab_atoms_ang": ["N 1.42 2.22 1.86", "Si 0.39 -0.37 -1.23", "Si -2.09 -2.61 -0.63", "Si 2.46 1.19 0.80", "Si -0.91 1.73 -1.75", "Si -3.74 -1.19 -1.88", "Si -0.50 -0.87 1.11", "Si -2.15 0.04 -3.21", "Si 2.26 -1.46 -1.93", "Si 1.67 -3.44 0.95", "Si 4.28 -0.80 0.96", "Si 3.57 -2.75 -0.14", "Si -2.00 2.94 0.05", "H 1.10 1.87 2.76", "H 1.56 3.22 1.91", "Si -4.98 0.22 -0.41"]}}, "lone_adatom": {"in_r²SCAN+rVV10": {"each_atom's_nearest_in_the_slab_ang": ["Si 2.18, Si 2.31, Si 2.32, Si 2.34, Si 2.44"], "heights_over_the_clean_slab's_highest_atom_but_H_ang": [-2.0], "slab_bonds_parted": {"Si–Si": 2}, "largest_move_of_a_slab_atom_but_H_ang": 0.69, "bader_charge_e": -1.49, "atoms'_Hirshfeld_moments_muB": [0.0], "moment_of_the_cell_muB": 0.0, "highest_filled_and_lowest_empty_level_on_the_mesh_from_the_vacuum_eV": [-4.02, -3.33]}}, "free_atom's_unpaired_electrons": {"r²SCAN+rVV10": 4.0, "PBEsol": 4.0, "rev-vdW-DF2": 4.0, "HSE06+D3(BJ)": 4.0}, "bulk_metal_cohesive_energy_eV": {"r²SCAN+rVV10": 6.67, "PBEsol": 7.77, "rev-vdW-DF2": 7.16}, "clean_slab_in_r²SCAN+rVV10": {"band_edges_from_the_vacuum_on_a_2x2_mesh_through_Gamma_eV": [-4.46, -3.2]}, "other_runs": "Those of the lone adatom, the clean slab and the other references are in this pair's record of two atoms, and each smaller cluster's in its own.", "notes_on_the_results": {"doubts": ["Under the lone adatom, a slab atom over 4.5 Å away moved by 2.1 Å, so its energy may include a change of the surface itself.", "The lone adatom lies 2.0 Å below the slab's highest atom but H, and so in the surface or a hollow of it.", "An atom of the lowest cluster of 2 lies 1.8 Å below the slab's highest atom but H, and so in the surface or a hollow of it.", "Under the lowest cluster, a slab atom over 4.5 Å away moved by 0.6 Å, so its energy may include a change of the surface itself.", "An atom of the lowest cluster lies 3.2 Å below the slab's highest atom but H, and so in the surface or a hollow of it.", "The cluster that the energies use lies wholly beneath the slab's top layer, so they say nothing of how the metal binds to this surface or wets it.", "Where a surface reacts, a wider search often finds a lower lone adatom, and this one has had none. So no binding of a lone adatom, or against one, is given.", "On the learned potentials, bonds of the slab parted under 100% of the clusters of four that were let down on it. Such structures are many, so a lower one may well have been missed, for the lone adatom too.", "The program questioned the state or energy of the lowest cluster of 2 in HSE06+D3(BJ) (dispersion_reference_change)."]}, "run_times": ["relaxations with a learned potential, and not DFT, 2 runs (91 atoms): 9 to 22 s each on one shared H100.", "search for a cluster's structures on the learned potential PET-MAD-S v1.6.0 (91 atoms): 1,109 s on 8 vCPUs (Intel Xeon).", "search for a cluster's structures on the learned potential PET-OMat-S v1.0.0 (91 atoms): 1,320 s on 8 vCPUs (Intel Xeon).", "r²SCAN+rVV10 points of a first look at a cluster, in the DFT code, 4 runs (91 atoms): 200 to 260 s each on 8 vCPUs (AMD EPYC 9755, Intel Xeon).", "r²SCAN+rVV10 points of a first look at a cluster (first steps chosen on PET-MAD-S v1.6.0, corrected to them), in the DFT code, 2 runs (91 atoms): 299 to 326 s each on 8 vCPUs (AMD EPYC 9755).", "r²SCAN+rVV10 points of a first look at a cluster (first steps chosen on PET-OMat-S v1.0.0, corrected to them), in the DFT code, 3 runs (91 atoms): 224 to 477 s each on 8 vCPUs (AMD EPYC 9755, Intel Xeon).", "r²SCAN+rVV10 points that relax a cluster, in the DFT code (91 atoms): 77 s on 8 vCPUs (Intel Xeon).", "r²SCAN+rVV10 points that relax a cluster (first steps chosen on PET-OMat-S v1.0.0, corrected to them), in the DFT code (91 atoms): 143 s on 8 vCPUs (Intel Xeon).", "r²SCAN+rVV10 points that relax a cluster (first steps chosen on PET-MAD-S v1.6.0, corrected to them), in the DFT code (91 atoms): 75 s on 8 vCPUs (AMD EPYC 9755).", "r²SCAN+rVV10 points that relax a cluster, with the search for lower states, in the DFT code (91 atoms): 226 s on 16 vCPUs (AMD EPYC).", "r²SCAN+rVV10 points that relax a cluster, with the search for lower states (first steps chosen on PET-OMat-S v1.0.0, corrected to them), in the DFT code (91 atoms): 634 s on 16 vCPUs (Intel Xeon).", "PBEsol points that relax a cluster, with the search for lower states, in the DFT code (91 atoms): 176 s on 16 vCPUs (Intel Xeon 6975P-C).", "rev-vdW-DF2 points that relax a cluster, with the search for lower states, in the DFT code (91 atoms): 212 s on 16 vCPUs (Intel Xeon 6975P-C).", "r²SCAN+rVV10 single points of a cluster lifted off its slab, with the search for lower states, in the DFT code (3 atoms): 780 s on 8 vCPUs (AMD EPYC 9755)."]}